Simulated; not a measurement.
{"formula": "Sr3Ga10GeO20", "space_group": "C2/m", "property": "effective masses", "method": {"name": "r²SCAN without spin–orbit coupling or phonons, as the bare bands' conductivity masses, averaged over each edge's carriers at 300 K", "program": "The DFT code and BoltzTraP2 26.3.1", "known_error": "We have no test on bands as narrow as its holes', whose masses depend strongly on the functional, and whose real carriers often hop as small polarons, while in our tests the electrons' masses of 12 semiconductors were 8% off HSE06's."}, "notes": ["A carrier's mass is the harmonic mean over directions.", "The distance to the next band is the least at one k-point, among the states within 0.1 eV of the edge.", "Coordinates of k are in the reciprocal axes of the conventional cell.", "The remaining notes are on the crystal's structure and ground state.", "The gap in r²SCAN is typically 20 to 30% too narrow, by our tests."], "structure": {"cell": {"a": 15.546, "b": 11.638, "c": 5.071, "beta": 108.46}, "sites": [["Sr", "2a", 0, 0, 0], ["Sr", "4i", 0.2774, 0, 0.288], ["Ga", "4h", 0, 0.3678, 0.5], ["Ga", "8j", 0.1385, 0.2853, 0.1671], ["Ga", "8j", 0.1427, 0.1357, 0.6555], ["Ge", "2b", 0, 0.5, 0], ["O", "4i", 0.0933, 0, 0.4988], ["O", "4i", 0.4343, 0, 0.6203], ["O", "8j", 0.0723, 0.3854, 0.896], ["O", "8j", 0.0814, 0.2545, 0.431], ["O", "8j", 0.1412, 0.1411, 0.0166], ["O", "8j", 0.2405, 0.3648, 0.3469]], "relaxed_in": "r²SCAN", "starting_structure": "a guess, made by putting other elements into another crystal's structure, and relaxing or resizing it with learned potentials"}, "values": {"electron_mass_mₑ": 0.34, "electron_masses_by_direction_mₑ": {"along b": 0.33, "at 5° from c": 0.34, "at 5° from the normal to the bc plane": 0.36}, "electron_density_of_states_mass_mₑ": 0.34, "effective_density_of_conduction_states_at_300_K_per_cm3": 4.9e+18, "conduction_bottom_at": "Γ", "distance_to_the_next_conduction_band_eV": 2.01, "hole_mass_mₑ": 4.4, "hole_masses_by_direction_mₑ": {"along b": 1.6, "at 35° from [101]": 22, "at 21° from [10−1]": 39}, "hole_density_of_states_mass_mₑ": 8.9, "effective_density_of_valence_states_at_300_K_per_cm3": 6.6e+20, "valence_top_at": "near k = (1.26, 0, −0.37)", "distance_to_the_next_valence_band_eV": 0.06}, "ground_state": {"method": "r²SCAN", "program": "dft", "energy_above_hull_meV_per_atom": 7, "magnetic_order": "none"}, "run_times": {"this_property": ["r²SCAN single point with band energies, 6 runs (34 atoms, 24 k-points): from 18 s (bands at 42 k-points) to 96 s (bands at 320 k-points) on 16 vCPUs (AMD EPYC), summing to 4.3 min.", "r²SCAN single point with band energies (34 atoms, 24 k-points, bands at 1 k-point): 20 s on 4 vCPUs (AMD EPYC).", "BoltzTraP2, band interpolation and Boltzmann transport (34 atoms, 7 bands, 633 irreducible k-points): 20 s on 4 vCPUs (AMD EPYC).", "Together these used 72 vCPU-minutes."]}}